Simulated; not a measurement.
{"formula": "Gd3CmZr4O14", "space_group": "R-3m", "property": "effective masses", "method": {"name": "r²SCAN without spin–orbit coupling or phonons, as the bare bands' conductivity masses, averaged over each edge's carriers at 300 K", "program": "The DFT code and BoltzTraP2 26.3.1"}, "notes": ["A carrier's mass is the harmonic mean over directions.", "The distance to the next band is the least at one k-point, among the states within 0.1 eV of the edge.", "A density-of-states mass is that of one band with both spins which would hold as many carriers.", "The moments are held in their order, which a real crystal may have lost at 300 K. Another order, even of nearly the same energy, can halve or double a heavy mass.", "Values are capped at 50 mₑ. A heavier mass is only rough, and the interpolation's noise can make it far too light.", "In reality an actinide's 5f bands are much changed by spin–orbit coupling and by correlation, which are left out, so the figures for any edge that is made of them are only a rough guide.", "Coordinates of k are in the reciprocal axes of the conventional cell.", "The remaining notes are on the crystal's structure and ground state.", "Nearly all the compounds of Cm from which the hull is built are copies of like elements' compounds, so a missing competing phase is likelier than usual.", "The gap in r²SCAN is typically 20 to 30% too narrow, by our tests.", "With spin–orbit coupling a gap in r²SCAN is usually too narrow, so it needn't be nearer the real one than the gap without.", "r²SCAN can choose the wrong magnetic order, or give one to a crystal that really has none."], "caution": "Some of these results are doubtful; see the notes after them.", "structure": {"cell": {"a": 7.495, "c": 18.352}, "sites": [["Gd", "9d", 0.5, 0, 0.5], ["Cm", "3a", 0, 0, 0], ["Zr", "3b", 0, 0, 0.5], ["Zr", "9e", 0.5, 0, 0], ["O", "6c", 0, 0, 0.1271], ["O", "18h", 0.1414, 0.8586, 0.4457], ["O", "18h", 0.141, 0.859, 0.6962]], "relaxed_in": "r²SCAN", "starting_structure": "a guess, made by putting other elements into another crystal's structure, with its cell estimated from like compounds, by learned potentials and a fit to DFT's volumes"}, "values": {"electron_mass_mₑ": 0.76, "electron_masses_by_direction_mₑ": {"in the ab plane": 0.76, "along c": 0.75}, "electron_density_of_states_mass_mₑ": 0.52, "effective_density_of_conduction_states_at_300_K_per_cm3": 9.3e+18, "conduction_bottom_at": "Γ", "distance_to_the_next_conduction_band_of_its_spin_eV": 0.79, "distance_to_the_conduction_bottom_of_the_other_spin_eV": 0.04, "hole_mass_mₑ": 8.3, "hole_masses_by_direction_mₑ": {"in the ab plane": 5.8, "along c": "over 50"}, "hole_density_of_states_mass_mₑ": 10, "effective_density_of_valence_states_at_300_K_per_cm3": 8.1e+20, "valence_top_at": "near k = (0.38, 0.37, 0)", "distance_to_the_next_valence_band_of_its_spin_eV": 0.38, "distance_to_the_valence_top_of_the_other_spin_eV": 0.71}, "ground_state": {"method": "r²SCAN", "program": "dft", "energy_above_hull_meV_per_atom": 14, "magnetic_order": "ferrimagnetic", "kind_of_order_is_decided_in_this_method": false}, "notes_on_the_results": {"notes": ["Holes, whose edge lies at a point near k = (0.38, 0.37, 0): 5.78 mₑ in the ab plane and 73 along c, with a harmonic mean of 8.34. Their density-of-states mass, that of one band with both spins which would hold as many carriers as all their valleys do, is 10.1 mₑ. At the edge's own wavevector, the next band of its spin lies 0.49 eV lower. Among the states within 0.1 eV of the edge, that vertical distance falls to about 0.38 eV. The other spin's edge lies about 0.71 eV lower.", "HSE06 puts the valence top at zone-boundary point k = (0, 0.5, 1), so the holes' masses may differ from these.", "The remaining notes are on the crystal's structure and ground state.", "The magnetic order is undecided, since the lowest states are too close to rank with confidence."], "on_the_method": {"known_error": "We have no test on magnets or on bands as narrow as its holes', whose masses depend strongly on the functional, and whose real carriers often hop as small polarons."}}, "run_times": {"this_property": ["r²SCAN single point with band energies, 5 runs (22 atoms, 128 k-points, spin-polarised): from 51 s (bands at 32 k-points) to 2.9 min (bands at 320 k-points) on 16 vCPUs (Intel Xeon), summing to 8.2 min.", "BoltzTraP2, band interpolation and Boltzmann transport (22 atoms, 4 bands, 227 irreducible k-points): 5 s on 4 vCPUs (AMD EPYC).", "Together these used 2.2 vCPU-hours."]}}